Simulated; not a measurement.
{"property": "how strain changes a point defect's energies", "host": "zircon-type HfSiO4", "formula": "HfSiO4", "defect": "Al on a site of Si paired with Ti on a site of Hf", "symbol": "Al_Si–Ti_Hf", "method": "Plane-wave PAW DFT, in a supercell of 180 sites with one k-point away from Γ, Gaussian smearing of 0.01 eV and no symmetry, at 0 K and without vibrations, dispersion or spin–orbit coupling. Each charge starts from its own lowest site, structure and spin, which a search of many sites, rebonded shapes and random moves had found in r²SCAN and HSE06, without strain and with an older build. HSE06 relaxed the atoms to 0.005 eV/Å without strain, and to 0.01 at each strain of the series. DD-r²SCAN, r²SCAN and HSEsol each moved the atoms again, without strain. Each method has its own lattice and elastic constants, and its cutoff's middle is 510 eV in HSE06, 570 eV in DD-r²SCAN, 570 eV in r²SCAN and 570 eV in HSEsol. DD-r²SCAN is a dielectric-dependent global hybrid on r²SCAN, whose 26.9% of exact exchange is the inverse of r²SCAN's optical permittivity. Each relaxed cell was searched for lower electronic states, with an open shell's net spin held. A strained one starts from the unstrained structure and magnetic order, so another form may come lower under strain. Dipoles come from the stress less the perfect supercell's, averaged over the defect's own symmetry. Charged formation energies have Kumagai and Oba's correction, with r²SCAN's static permittivity and its slope in the strain. Their dipoles take the band edge's own slope, in place of the program's estimated offset.", "known_error": "Against measurements, and as a share of their mean size, HSE06 missed the volumes of 12 dopants in Si, Ge, GaAs and diamond by 20% on average, the pressure shifts of 16 levels in Si, Ge, GaAs and InP by 19%, and the traceless dipoles of 6 defects in Si and diamond by 26%, with every clear sign right. Most of those levels' shifts are largely the band's own. No other host was checked, and so no oxide or nitride.", "definitions": "Strain and stress are positive in tension. The conventional cell's a lies along x and its b in the plane of x and y, and tensors are listed as xx, yy, zz, yz, xz and xy. The elastic dipole is minus the formation energy's slope in the strain, with the atoms' chemical potentials fixed. The relaxation volume is that energy's slope in the pressure, where 1 Å³ is 6.24 meV/GPa. It's the crystal's change of volume at a fixed number of sites. An atom's listed neighbours are only its nearest, and may leave out bonds that are over about a tenth longer. A charged defect's values depend on where its electrons go, and have the Fermi level tied to the valence band's top unless they name the conduction band. Where a strain splits either edge, dipoles and slopes take its mean, while the series takes the highest valence state and the lowest conduction one. Under biaxial strain the crystal is a film on the named plane with a free face, and under uniaxial stress a bar along the named direction with free sides, both by linear elasticity. Slopes are for the printed orientation under each equivalent plane or direction. The series takes at each sign the one that lowers the energy most, as if the defect could turn. Each charge is oriented and turned by itself, so the difference of two charges' printed slopes needn't be a level's. The values hold only for the printed form and its copies under the host's symmetry. Any form on an unlike site or along an unlike bond wasn't strained, though it can lie close in energy and have slopes of the other sign.", "notes": ["By the search it can also take the charge -3, -2 and +2, at which it wasn't strained.", "All the methods share a supercell and k-point that needn't have the host's symmetry. Where an unpaired electron has nearly equal orbitals to choose from, that can pick one or turn the dipole.", "r²SCAN has no value for the charge 0, since its spin was shared out differently."], "host_crystal": {"space_group": "I4_1/amd", "a_b_c_Å": {"HSE06": [6.591, 6.591, 5.958], "DD-r²SCAN": [6.552, 6.552, 5.937], "r²SCAN": [6.581, 6.581, 5.971], "HSEsol": [6.547, 6.547, 5.927]}, "volume_per_atom_Å3": {"HSE06": 10.78, "DD-r²SCAN": 10.62, "r²SCAN": 10.78, "HSEsol": 10.58}, "bulk_modulus_GPa": {"HSE06": 231, "DD-r²SCAN": 248, "r²SCAN": 235, "HSEsol": 244}, "elastic_constants_in_HSE06_GPa": {"C11": 438, "C12": 66, "C13": 155, "C33": 507, "C44": 116, "C66": 53}, "band_gap_eV": {"HSE06": 7.24, "DD-r²SCAN": 8.67, "r²SCAN": 5.99, "HSEsol": 7.25}, "gap_under_pressure_meV_per_GPa": {"HSE06": 24.6, "DD-r²SCAN": 24.3, "r²SCAN": 24.8, "HSEsol": 22.5}, "dipole_to_add_per_unit_charge_for_the_conduction_band_in_HSE06_eV": [5.8, 5.8, 5.3, 0.0, 0.0, 0.0]}, "states": [{"charge": 1, "net_spin_μB": 2, "structure_in_HSE06": {"point_group_within_0.04_Å": "1", "in_words": "One Ti has 5 O at 1.94 to 2.06 Å and 3 O at 2.24 to 2.34 Å, and lies 0.17 Å from a site of Hf, which in the perfect crystal has 8 neighbours at a mean 2.19 Å. One Al has 4 O at 1.69 to 1.80 Å, and lies 0.19 Å from a site of Si, which in the perfect crystal has 4 neighbours at a mean 1.62 Å. The host's other largest moves are O by 0.48 Å. The largest moments, in μB, are 0.78 on O, 0.60 on O and 0.30 on O.", "nearest_atoms_Å": ["Ti -1.68 -0.10 -0.77", "Al 1.68 0.10 0.77", "O 1.77 1.20 2.04", "O 2.88 -0.07 -0.43", "O 0.13 0.07 -0.08", "O 1.73 -1.32 1.88", "O -3.56 -0.06 -0.28", "O -1.56 -2.07 -1.12", "O -1.60 1.92 -1.11", "O -2.72 -0.09 -2.56", "O -0.30 -0.09 -2.53", "O -1.44 1.07 1.17", "O -1.65 -1.34 1.21"]}, "Bader_charges_and_volumes_in_HSE06": "Ti +2.50 e and 6.8 Å³; Al +2.56 e and 3.4 Å³; the perfect host's Hf +2.85 e and 9.4 Å³; the perfect host's O -1.54 e and 13.1 Å³; the perfect host's Si +3.30 e and 2.8 Å³", "elastic_dipole_eV": {"HSE06": [-5.9, -1.5, 5.1, -0.3, -1.3, 1.4], "DD-r²SCAN": [-4.6, -2.5, 5.2, -0.1, -2.4, 1.1], "r²SCAN": [-3.0, -5.0, 4.5, -1.1, -2.0, 1.1], "HSEsol": [-6.2, -2.2, 4.5, -0.2, -1.0, 1.5]}, "relaxation_volume_Å3": {"HSE06": -1.3, "DD-r²SCAN": -1.0, "r²SCAN": -1.4, "HSEsol": -1.5}, "relaxation_volume_with_the_Fermi_level_at_the_conduction_band_Å3": {"HSE06": 2.7, "DD-r²SCAN": 2.9, "r²SCAN": 2.6, "HSEsol": 2.1}, "slopes_of_the_formation_energy": {"meV_per_%_of_biaxial_strain": {"(0 0 1)": {"HSE06": 106, "DD-r²SCAN": 103, "r²SCAN": 108, "HSEsol": 111}}, "meV_per_%_of_strain_under_uniaxial_stress": {"[1 0 0]": {"HSE06": 73, "DD-r²SCAN": 60, "r²SCAN": 40, "HSEsol": 74}, "[0 1 0]": {"HSE06": 27, "DD-r²SCAN": 38, "r²SCAN": 62, "HSEsol": 31}}}}, {"charge": 0, "net_spin_μB": 1, "structure_in_HSE06": {"point_group_within_0.04_Å": "m", "in_words": "One Ti has 8 O at 1.93 to 2.30 Å, and lies 0.16 Å from a site of Hf, which in the perfect crystal has 8 neighbours at a mean 2.19 Å. One Al has 4 O at 1.70 to 1.83 Å, and lies on a site of Si, which in the perfect crystal has 4 neighbours at a mean 1.62 Å. The largest moments, in μB, are 0.81 on O.", "nearest_atoms_Å": ["Ti -1.76 0.00 -0.79", "Al 1.76 0.00 0.79", "O 1.69 -1.27 1.93", "O 1.69 1.26 1.92", "O 2.90 0.00 -0.48", "O 0.31 0.00 -0.33", "O -3.64 0.01 -0.33", "O -1.62 -1.97 -1.18", "O -1.61 1.97 -1.17", "O -2.80 0.00 -2.60", "O -1.62 1.20 1.11", "O -1.62 -1.19 1.10", "O -0.39 0.00 -2.64"]}, "Bader_charges_and_volumes_in_HSE06": "Ti +2.49 e and 7.0 Å³; Al +2.56 e and 3.4 Å³", "elastic_dipole_eV": {"HSE06": [-0.9, -7.1, 4.1, 0.0, -0.9, 0.0], "DD-r²SCAN": [-0.5, -7.9, 4.4, 0.0, -1.1, 0.0], "HSEsol": [-1.5, -7.4, 3.7, 0.0, -0.8, 0.0]}, "relaxation_volume_Å3": {"HSE06": -1.6, "DD-r²SCAN": -1.4, "HSEsol": -1.7}, "slopes_of_the_formation_energy": {"meV_per_%_of_biaxial_strain": {"(0 0 1)": {"HSE06": 106, "DD-r²SCAN": 110, "HSEsol": 111}}, "meV_per_%_of_strain_under_uniaxial_stress": {"[1 0 0]": {"HSE06": 18, "DD-r²SCAN": 13, "HSEsol": 22}, "[0 1 0]": {"HSE06": 83, "DD-r²SCAN": 91, "HSEsol": 83}}}}, {"charge": -1, "net_spin_μB": 0, "structure_in_HSE06": {"point_group_within_0.1_Å": "m", "in_words": "One Ti has 1 O at 1.86 Å and 7 O at 2.04 to 2.28 Å, and lies on a site of Hf, which in the perfect crystal has 8 neighbours at a mean 2.19 Å. One Al has 4 O at 1.72 to 1.75 Å, and lies on a site of Si, which in the perfect crystal has 4 neighbours at a mean 1.62 Å.", "nearest_atoms_Å": ["Ti -1.57 0.00 -0.77", "Al 1.57 0.00 0.77", "O 1.62 1.26 1.95", "O 1.62 -1.26 1.95", "O 2.83 0.00 -0.42", "O 0.25 0.00 -0.39", "O -1.66 -2.00 -1.15", "O -1.65 2.00 -1.15", "O -3.65 0.01 -0.31", "O -0.45 0.00 -2.65", "O -2.85 0.00 -2.62", "O -1.64 -1.21 1.16", "O -1.64 1.21 1.16"]}, "Bader_charges_and_volumes_in_HSE06": "Ti +2.49 e and 7.0 Å³; Al +2.56 e and 3.4 Å³", "elastic_dipole_eV": {"HSE06": [-4.9, -4.5, 5.2, 0.0, -0.3, 0.0], "DD-r²SCAN": [-5.5, -5.0, 5.2, 0.0, -0.3, 0.0], "r²SCAN": [-4.3, -3.8, 5.8, 0.0, -0.3, 0.0], "HSEsol": [-5.4, -4.8, 4.8, 0.0, -0.2, 0.0]}, "relaxation_volume_Å3": {"HSE06": -1.8, "DD-r²SCAN": -1.8, "r²SCAN": -1.2, "HSEsol": -1.9}, "relaxation_volume_with_the_Fermi_level_at_the_conduction_band_Å3": {"HSE06": -5.7, "DD-r²SCAN": -5.7, "r²SCAN": -5.2, "HSEsol": -5.5}, "slopes_of_the_formation_energy": {"meV_per_%_of_biaxial_strain": {"(0 0 1)": {"HSE06": 125, "DD-r²SCAN": 137, "r²SCAN": 116, "HSEsol": 132}}, "meV_per_%_of_strain_under_uniaxial_stress": {"[1 0 0]": {"HSE06": 62, "DD-r²SCAN": 68, "r²SCAN": 58, "HSEsol": 65}, "[0 1 0]": {"HSE06": 57, "DD-r²SCAN": 62, "r²SCAN": 52, "HSEsol": 59}}}}], "levels": [{"transition": "(+1/0)", "above_the_valence_band_eV": {"HSE06": 0.31, "DD-r²SCAN": 1.0, "HSEsol": 0.28}, "growth_of_its_distance_from_the_valence_band_meV_per_GPa": {"HSE06": -2, "DD-r²SCAN": -3, "HSEsol": -2}, "growth_of_its_distance_from_the_conduction_band_meV_per_GPa": {"HSE06": 27, "DD-r²SCAN": 27, "HSEsol": 24}}, {"transition": "(0/-1)", "above_the_valence_band_eV": {"HSE06": 0.71, "DD-r²SCAN": 1.51, "HSEsol": 0.65}, "growth_of_its_distance_from_the_valence_band_meV_per_GPa": {"HSE06": -1, "DD-r²SCAN": -3, "HSEsol": -1}, "growth_of_its_distance_from_the_conduction_band_meV_per_GPa": {"HSE06": 26, "DD-r²SCAN": 27, "HSEsol": 24}}], "agreement_of_the_methods": "Each of the defect's volumes and slopes has 3 to 4 methods. Of the 16 that aren't close to zero, they agree on every sign, and their range is a median 15% of the largest size. They differ on the order of the charges' volumes.", "series_in_HSE06": {"hydrostatic_pressure": {"volume_change_%": [-1.5, 0.0, 1.5], "pressure_GPa": [3.61, 0.0, -3.33], "band_gap_eV": [7.323, 7.238, 7.152], "charge_+1": {"change_in_formation_energy_meV": [-31, 0, 23], "the_same_at_the_conduction_band_meV": [54, 0, -63], "mean_distance_from_Ti_to_its_5_nearest_O_Å": [1.993, 2.004, 2.014], "mean_distance_from_Al_to_its_4_nearest_O_Å": [1.73, 1.738, 1.746]}, "charge_0": {"change_in_formation_energy_meV": [-38, 0, 30], "mean_distance_from_Ti_to_its_5_nearest_O_Å": [2.023, 2.036, 2.049], "mean_distance_from_Al_to_its_4_nearest_O_Å": [1.726, 1.734, 1.742]}, "charge_-1": {"change_in_formation_energy_meV": [-43, 0, 32], "mean_distance_from_Ti_to_its_3_nearest_O_Å": [1.968, 1.98, 1.993], "mean_distance_from_Al_to_its_4_nearest_O_Å": [1.724, 1.732, 1.74]}, "(+1/0)_above_the_valence_band_eV": [0.306, 0.313, 0.32], "(0/-1)_above_the_valence_band_eV": [0.708, 0.713, 0.715]}, "biaxial_strain_on_(0 0 1)": {"strain_%": [-2.0, -1.0, 0.0, 1.0, 2.0], "stress_GPa": [-9.11, -4.33, 0.0, 3.88, 7.31], "volume_change_per_unit_strain": 1.39, "band_gap_eV": [7.374, 7.32, 7.238, 7.15, 7.062], "rise_of_the_valence_top_beyond_its_mean_slope_meV": [-2, 1, 0, 5, 11], "charge_+1": {"change_in_formation_energy_meV": [-248, -113, 0, 103, 191], "the_same_at_the_conduction_band_meV": [-112, -31, 0, 15, 15], "mean_distance_from_Ti_to_its_5_nearest_O_Å": [1.969, 1.986, 2.004, 2.022, 2.042], "mean_distance_from_Al_to_its_4_nearest_O_Å": [1.729, 1.734, 1.738, 1.742, 1.745]}, "charge_0": {"change_in_formation_energy_meV": [-246, -114, 0, 97, 177], "mean_distance_from_Ti_to_its_5_nearest_O_Å": [1.994, 2.014, 2.036, 2.059, 2.084], "mean_distance_from_Al_to_its_4_nearest_O_Å": [1.727, 1.731, 1.734, 1.737, 1.739]}, "charge_-1": {"change_in_formation_energy_meV": [-290, -137, 0, 108, 190], "mean_distance_from_Ti_to_its_3_nearest_O_Å": [1.932, 1.956, 1.98, 2.006, 2.032], "mean_distance_from_Al_to_its_4_nearest_O_Å": [1.724, 1.728, 1.732, 1.736, 1.739]}, "(+1/0)_above_the_valence_band_eV": [0.315, 0.312, 0.313, 0.307, 0.299], "(0/-1)_above_the_valence_band_eV": [0.669, 0.691, 0.713, 0.724, 0.727]}, "uniaxial_stress_along_[1 0 0]_unless_another_is_named": {"strain_%": [-1.0, 0.0, 1.0], "stress_GPa": [-4.05, 0.0, 3.74], "volume_change_per_unit_strain": 0.66, "band_gap_eV": [7.277, 7.238, 7.197], "charge_+1": {"direction": ["[1 0 0]", null, "[0 1 0]"], "change_in_formation_energy_meV": [-80, 0, 21], "the_same_at_the_conduction_band_meV": [-41, 0, -20], "mean_distance_from_Ti_to_its_5_nearest_O_Å": [1.995, 2.004, 2.013], "mean_distance_from_Al_to_its_4_nearest_O_Å": [1.736, 1.738, 1.74]}, "charge_0": {"direction": ["[0 1 0]", null, "[1 0 0]"], "change_in_formation_energy_meV": [-88, 0, 13], "mean_distance_from_Ti_to_its_5_nearest_O_Å": [2.027, 2.036, 2.048], "mean_distance_from_Al_to_its_4_nearest_O_Å": [1.733, 1.734, 1.736]}, "charge_-1": {"direction": ["[1 0 0]", null, "[0 1 0]"], "change_in_formation_energy_meV": [-68, 0, 50], "mean_distance_from_Ti_to_its_3_nearest_O_Å": [1.976, 1.98, 2.001], "mean_distance_from_Al_to_its_4_nearest_O_Å": [1.731, 1.732, 1.734]}, "(+1/0)_above_the_valence_band_eV": [0.305, 0.313, 0.305], "(0/-1)_above_the_valence_band_eV": [0.734, 0.713, 0.75]}}, "run_times": ["HSE06 relaxation and search for lower states of the perfect supercell, in the DFT code (180 atoms): 38 s on one H200.", "HSE06 relaxation and search for lower states, in the DFT code, 3 runs (180 atoms): 45 to 64 s each on one H100.", "HSE06 relaxations and searches for lower states under strain of the perfect supercell, in the DFT code, 4 runs (180 atoms): 69 to 143 s each on one H200.", "HSE06 relaxations and searches for lower states under strain, in the DFT code, 3 runs (180 atoms): 282 to 358 s each on one H100.", "DD-r²SCAN relaxation and search for lower states of the perfect supercell, in the DFT code (180 atoms): 55 s on one H200.", "DD-r²SCAN relaxation and search for lower states, in the DFT code, 3 runs (180 atoms): 62 to 99 s each on one H100.", "r²SCAN relaxation and search for lower states of the perfect supercell, in the DFT code (180 atoms): 201 s on 16 vCPUs (AMD EPYC).", "r²SCAN relaxation and search for lower states, in the DFT code, 3 runs (180 atoms): 284 to 1,114 s each on 16 vCPUs (AMD EPYC 9755).", "HSEsol relaxation and search for lower states of the perfect supercell, in the DFT code (180 atoms): 69 s on one H100.", "HSEsol relaxation and search for lower states, in the DFT code, 3 runs (180 atoms): 62 to 79 s each on one H100."]}